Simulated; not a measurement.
{"formula": "CaTa2O3(PO4)2", "space_group": "C2/c", "property": "band gap", "method": {"name": "HSE06, without phonons or spin–orbit coupling, but for the values that name the coupling", "program": "dft"}, "notes": ["The change that spin–orbit coupling makes to the gap is from HSE06 made self-consistent with it.", "Coordinates of k are in the reciprocal axes of the conventional cell."], "structure": {"cell": {"a": 14.969, "b": 10.793, "c": 5.225, "beta": 93.75}, "sites": [["Ca", "4e", 0, 0.1057, 0.25], ["Ta", "8f", 0.1245, 0.3795, 0.2329], ["P", "8f", 0.1482, 0.1671, 0.7431], ["O", "4e", 0, 0.3319, 0.25], ["O", "8f", 0.0841, 0.0689, 0.6352], ["O", "8f", 0.1117, 0.4756, 0.9268], ["O", "8f", 0.1199, 0.2154, 0.0045], ["O", "8f", 0.1502, 0.2743, 0.5491], ["O", "8f", 0.244, 0.1149, 0.7868]], "relaxed_in": "r²SCAN", "starting_structure": "a guess, made by putting other elements into another crystal's structure, and relaxing or resizing it with learned potentials"}, "values": {"band_gap_eV": 5.02, "gap_type": "indirect, but nearly direct", "valence_top_at": "Γ", "conduction_bottom_at": "zone-boundary point k = (1, 0, 0)", "least_direct_gap_eV": 5.04, "least_direct_gap_at": "Γ", "band_gap_with_spin_orbit_eV": 4.96, "gap_type_with_spin_orbit": "direct, or nearly so", "least_direct_gap_with_spin_orbit_eV": 4.96}, "ground_state": {"method": "r²SCAN", "program": "dft", "energy_above_hull_meV_per_atom": 0, "band_gap_eV": 3.92, "band_gap_with_spin_orbit_eV": 3.84, "magnetic_order": "none"}, "notes_on_the_results": {"on_the_method": {"known_error": "In our tests on 35 oxides of early transition metals to which it gave over 4 eV, HSE06's gap was always wider than the measured one, mostly an edge of absorption, by 1.0 eV on average."}}, "run_times": {"this_property": ["HSE06 single point with band energies (32 atoms, 12 k-points, bands at 4 k-points): 44 s on 16 vCPUs (AMD EPYC).", "HSE06 single point (32 atoms, 12 k-points): 21 s on 16 vCPUs (AMD EPYC).", "HSE06+SOC single point (32 atoms, 12 k-points): 1.9 min on 16 vCPUs (AMD EPYC).", "Together these used 47 vCPU-minutes."]}}